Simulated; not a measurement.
{"series": "Rh at the grain boundaries of Cu (fcc)", "what_changes": "the boundary", "about": "These values are gathered from the members' own records, and the series may have further members that aren't given here. A pair of members is compared in the methods that have both. The methods disagree on it if two put it in opposite orders, each by more than any stated margin, and it's otherwise too close to tell if one is within that margin. Signs are counted likewise. A percentage is null where the mean size is within the margin. Agreement between methods doesn't show that they're right.", "quantities": [{"quantity": "segregation energy, in eV: the guest's lowest form at the boundary less its lowest in the bulk, so negative where it's bound", "methods_and_checks": ["r²SCAN relaxations, from a learned potential's search, with the other methods as single points on those structures, scaled to their own lattices. They're at 0 K, with one guest in a small periodic cell. In our tests on 14 cases in metals, twice the area moved the lowest segregation energy by 0.04 eV on average (6% of the mean size, and at most 0.20 eV), and the change in the work of separation by 0.05 eV on average (5% of the mean size, and at most 0.39 eV). Harder searches on other potentials found a form over 0.05 eV lower, in the bulk or at the boundary, in none of 40 random cases, and on the faces in 1 of 40. This sort missed its lab check, of segregation energies in metals. Differences between guests' enthalpies in one metal were off by 0.43 eV, or 139% of their measured size. The median of three of our higher-energy boundaries stood for a polycrystal. Ours is the lowest site's energy at 0 K, while a measurement is made hot, and averages over many sites."], "members": [{"member": "Σ3 (111)[1-10] symmetric tilt boundary", "r²SCAN": 0.04, "PBEsol": 0.04, "RPBE": 0.03}, {"member": "Σ5 (310)[001] symmetric tilt boundary", "r²SCAN": -0.26, "PBEsol": -0.26, "RPBE": -0.12}], "agreement": {"margin": 0.05, "all methods": {"on_each_member's_sign": {"agree": 1, "disagree": 0, "too_close_to_tell": 1}, "on_each_pair's_order": {"agree": 1, "disagree": 0}}, "PBEsol against r²SCAN": {"on_each_member's_sign": {"agree": 1, "disagree": 0, "too_close_to_tell": 1}, "on_each_pair's_order": {"agree": 1, "disagree": 0}, "mean_difference": 0.0, "mean_absolute_difference_as_percent_of_the_mean_size": 0.0, "mean_absolute_difference_in_changes_between_members_as_percent_of_their_mean_size": 0.0}, "RPBE against r²SCAN": {"on_each_member's_sign": {"agree": 1, "disagree": 0, "too_close_to_tell": 1}, "on_each_pair's_order": {"agree": 1, "disagree": 0}, "mean_difference": 0.065, "mean_absolute_difference_as_percent_of_the_mean_size": 50.0, "mean_absolute_difference_in_changes_between_members_as_percent_of_their_mean_size": 50.0}}}, {"quantity": "change in the ideal work of separation, in eV for each guest, when the boundary is parted into two free faces, with the guest in its lowest form on or just under either face", "methods_and_checks": ["r²SCAN relaxations, from a learned potential's search, with the other methods as single points on those structures, scaled to their own lattices. They're at 0 K, with one guest in a small periodic cell. In our tests on 14 cases in metals, twice the area moved the lowest segregation energy by 0.04 eV on average (6% of the mean size, and at most 0.20 eV), and the change in the work of separation by 0.05 eV on average (5% of the mean size, and at most 0.39 eV). Harder searches on other potentials found a form over 0.05 eV lower, in the bulk or at the boundary, in none of 40 random cases, and on the faces in 1 of 40. This sort passed its lab check, of the sign of a guest's effect on cohesion in metals. Most of those measurements are loose, and the size of the change is unchecked."], "members": [{"member": "Σ3 (111)[1-10] symmetric tilt boundary", "r²SCAN": 0.07, "PBEsol": 0.07, "RPBE": 0.06}, {"member": "Σ5 (310)[001] symmetric tilt boundary", "r²SCAN": 0.29, "PBEsol": 0.29, "RPBE": 0.15}], "agreement": {"margin": 0.05, "all methods": {"on_each_member's_sign": {"agree": 2, "disagree": 0}, "on_each_pair's_order": {"agree": 1, "disagree": 0}}, "PBEsol against r²SCAN": {"on_each_member's_sign": {"agree": 2, "disagree": 0}, "on_each_pair's_order": {"agree": 1, "disagree": 0}, "mean_difference": 0.0, "mean_absolute_difference_as_percent_of_the_mean_size": 0.0, "mean_absolute_difference_in_changes_between_members_as_percent_of_their_mean_size": 0.0}, "RPBE against r²SCAN": {"on_each_member's_sign": {"agree": 2, "disagree": 0}, "on_each_pair's_order": {"agree": 1, "disagree": 0}, "mean_difference": -0.075, "mean_absolute_difference_as_percent_of_the_mean_size": 41.7, "mean_absolute_difference_in_changes_between_members_as_percent_of_their_mean_size": 59.1}}}]}